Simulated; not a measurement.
{"material": "I-42d CuInTe₂(110) on P3₂21 SiO₂(01-11)", "family": "junctions of semiconductors and insulators", "design": {"substrate": "SiO2", "film": "CuInTe2", "fit": 1}, "method": "One abrupt interface between two stoichiometric slabs in vacuum, at 0 K, with the film strained to the substrate. Indices are on the axes of each space group's standard setting. Each crystal was relaxed beforehand in r²SCAN+rVV10 in VASP. The learned potential PET-MAD ranked its faces and endings, and with D3 chose the arrangement, and but for magnetic metals and some other magnets set the film's thinning and inner displacements and each slab's far face, which DFT holds as they are. r²SCAN+rVV10 in our DFT code (PAW, 480 eV, dipole correction) relaxed up to 6 Å on each side of the interface, and the same atoms of each slab alone, for up to three pairs of endings. The values are those of the pair with the highest work of separation less the cost of its two cuts, which is the potential's less what the bare slabs gain in DFT. Band edges are those of the unstrained bulk crystals in HSE06, plus any spin–orbit shift from r²SCAN in VASP, lined up by the atoms' potentials in each slab's middle, and followed to the interface along any field there.", "check_against_measurements": {"summary": "The valence offsets were compared with published measurements on 103 pairs, whatever face was measured, and the conduction offsets on 40, many of them derived from measured gaps. They were 0.91 and 0.93 eV off (root mean square). Half of the valence offsets were within 0.38 eV, but 19 missed by over 1 eV, and the worst by 3.9 eV. Sorted afterwards, those with a face that is said to be made neutral by a partly filled plane, or with a warning of a field, did no better than predicting no change, and those with a gap of over 6 eV were about 1.2 eV off. The work and the dipole are unchecked. About a fifth of the library was added after this comparison: most of its magnets, ordered alloys and semimetals, every crystal of over 24 atoms, and those with Pr, Nd or a noble gas.", "properties": {"valence offset": {"bar": "missed, with a mean error in a change of 0.92 eV, against a bar of 0.35 and 1.76 for predicting no change", "least_change_taken_as_resolved": "0.95 eV"}, "conduction offset": {"bar": "missed, with a mean error in a change of 0.70 eV, against a bar of 0.35 and 1.42 for predicting no change", "least_change_taken_as_resolved": "0.95 eV"}}}, "known_limit": "Our DFT code often warns that a k-mesh, which is shifted off Γ, lacks the crystal's symmetry. For 107 bulk crystals with that warning, the HSE06 gaps were within 0.1 eV of VASP's. Its effect on the slabs is untested.", "warnings": ["Nothing tests how far the two crystals would react in time, or whether this interface could be grown. Other faces, endings or oxygen contents can give very different values."], "caution": "Some of these results are doubtful; see the notes after them.", "substrate": {"formula": "SiO2", "space_group": "P3_221", "lattice_lengths_A": [4.874, 4.874, 5.383], "face": "(01-11)", "cells_in_the_ending": 1, "outer_planes_before_relaxing": "O, SiO at 0.9 Å, SiO₂ at 1.3 Å, SiO at 1.7 Å", "on_the_relaxed_bare_face": "each element's outermost atom lies at a depth of 0.0 Å for O and 0.9 Å for Si", "hse06_gap_eV": 7.86, "r2scan_rvv10_gap_without_spin_orbit_coupling_eV": 6.59, "spin_orbit_coupling_included": false, "bare_ionisation_energy_eV": 9.21, "bare_electron_affinity_eV": 1.35}, "film": {"formula": "CuInTe2", "space_group": "I-42d", "lattice_lengths_A": [6.209, 6.209, 12.407], "face": "(110)", "cells_in_the_ending": 1, "outer_planes_before_relaxing": "CuInTe, Te at 0.3 Å, CuInTe at 2.3 Å, Te at 2.5 Å", "on_the_relaxed_bare_face": "each element's outermost atom lies at a depth of 0.0 Å for Te, 1.0 Å for In and 1.0 Å for Cu", "note": "The lattice lengths are the unstrained crystal's, and the bare levels the strained film's.", "hse06_gap_eV": 0.83, "r2scan_rvv10_gap_without_spin_orbit_coupling_eV": 0.46, "spin_orbit_coupling_included": true, "bare_ionisation_energy_eV": 4.97, "bare_electron_affinity_eV": 4.14}, "fit": "2 cells of CuInTe₂(110) on 3 of SiO₂(01-11), with [1-11] along [1-213], in 100.0 Å² and 250 atoms; the film is strained by −3.8% and −4.6% in the plane and +3.9% along its normal", "values": {"valence_offset_eV": 3.42, "conduction_offset_eV": -3.61, "work_of_separation_J_per_m2": 0.07, "shortest_distance_across_A": 1.99, "interface_dipole_eV": -0.82, "alignment": "straddling (type I), with the lower conduction edge in CuInTe₂ and the higher valence edge in CuInTe₂"}, "standard_errors": {"valence_offset_eV": 0.16, "conduction_offset_eV": 0.16, "interface_dipole_eV": 0.16}, "definitions": {"valence_offset_eV": "The film's valence edge less the substrate's.", "conduction_offset_eV": "The film's conduction edge less the substrate's.", "work_of_separation_J_per_m2": "The energy to part the interface into two relaxed slabs, with the film still strained.", "shortest_distance_across_A": "The shortest distance between an atom of the substrate and one of the film.", "interface_dipole_eV": "How far joining raises the film's levels against the substrate's, from where a common vacuum level puts them.", "standard_errors": "Rough allowances for tied endings, a field in a slab, charge in r²SCAN's bands or a semimetal's gap on the k-mesh. They aren't statistical, and leave out the method's own error."}, "search": ["the learned potential PET-MAD, with D3's dispersion, relaxed 32 placings, and has a work of separation of 0.11 J/m² for this one", "SiO₂ ends, before relaxing and in one cell of its face, in O, SiO at 0.9 Å, SiO₂ at 1.3 Å, SiO at 1.7 Å", "CuInTe₂ ends, before relaxing and in one cell of its face, in CuInTe, Te at 0.3 Å, CuInTe at 2.3 Å, Te at 2.5 Å"], "other_endings": [], "bonding": "shortest distance across 1.99 Å (Te–O, the film's atom first); contacts within 1.17 times their covalent radii and 0.7 Å of both atoms' shortest: Te–O 1.0 per nm² at 1.99 Å, In–O 2.0 per nm² at 2.04–2.06 Å, Cu–Si 2.0 per nm² at 2.26–2.36 Å, Te–Si 1.0 per nm² at 2.57 Å", "structure": {"cell_A": [[-2.437, 6.84, 0.0], [-12.185, -6.84, 0.0], [0.0, 0.0, 57.6]], "symbols": "O Si O O Si O O Si O O Si O O Si O O Si O O Si O O Si O O Si O O Si O O Si O O Si O O Si O O Si O O Si O O Si O O Si O O Si O O Si O O Si O O Si O O Si O O Si O O Si O O Si O O Si O O Si O O Si O O Si O O Si O O Si O O Si O O Si O O Si O O Si O O Si O O Si O O Si O O Si O O Si O O Si O O Si O O Si O O Si O O Si O O Si O O Si O O Si O O Si O O Si O O Si O O Si O O Si O O Si O Te Cu In Te Te Cu In Te Te Cu In Te Te Cu In Te Te Cu In Te Te Cu In Te Te Cu In Te Te Cu In Te Te Cu In Te Te Cu In Te Te Cu In Te Te Cu In Te Te Cu In Te Te Cu In Te Te Cu In Te Te Cu In Te Te Cu In Te Te Cu In Te Te Cu In Te Te Cu In Te Te Cu In Te Te Cu In Te", "substrate_atoms": 162, "positions_from_the_learned_potential_A": [[-3.77, -1.36, 6.89], [-5.94, 0.56, 8.86], [-7.94, 3.47, 7.68], [-4.99, 1.62, 8.15], [-4.58, -2.02, 8.0], [-7.45, 0.99, 8.7], [-3.23, 5.86, 8.79], [-8.44, 2.27, 8.57], [-6.17, 4.31, 9.36], [-8.65, 2.71, 10.13], [-6.15, 4.7, 10.89], [-5.6, 0.84, 10.8], [-2.73, -0.87, 11.17], [-4.7, 2.24, 11.32], [-5.13, -1.7, 11.52], [-5.73, 3.39, 11.75], [-1.28, -0.51, 11.74], [-8.64, 1.92, 12.58], [-1.33, -0.19, 13.32], [-8.62, 2.18, 14.17], [-3.2, -1.73, 14.32], [-7.66, 3.44, 14.49], [-2.26, -0.44, 14.61], [-5.22, 2.52, 14.72], [-8.07, 0.85, 14.9], [-6.18, 3.78, 15.05], [-1.33, -0.68, 15.9], [-6.2, 4.04, 16.64], [-1.31, -0.42, 17.5], [-8.07, 2.51, 17.64], [-5.22, 0.84, 17.82], [-7.14, 3.8, 17.93], [-2.78, -0.09, 18.05], [-3.2, 5.08, 18.22], [-8.62, 1.18, 18.37], [-6.2, 3.55, 19.22], [-8.64, 1.44, 19.96], [-6.14, 3.85, 20.82], [-0.67, -0.09, 21.2], [-5.17, 5.1, 21.17], [-4.66, 1.24, 21.29], [-5.18, -2.66, 21.38], [-5.6, 2.52, 21.54], [-3.72, 5.39, 21.83], [-8.63, 0.83, 22.47], [-3.79, 5.53, 23.45], [-8.6, 1.16, 24.03], [-5.9, 4.25, 24.35], [-7.68, 2.45, 24.32], [-4.84, 5.44, 24.69], [-5.16, 1.72, 24.51], [-3.2, 0.01, 24.8], [-6.26, 2.82, 25.03], [-4.24, 5.2, 26.16], [-13.51, -1.36, 6.89], [-1.07, 0.56, 8.86], [-3.07, 3.47, 7.68], [-12.3, -5.22, 8.15], [-2.14, 4.82, 8.0], [-2.57, 0.99, 8.7], [-10.54, -0.98, 8.79], [-3.56, 2.27, 8.57], [-13.48, -2.53, 9.36], [-3.77, 2.71, 10.13], [-13.46, -2.14, 10.89], [-0.72, 0.84, 10.8], [-12.47, -0.87, 11.17], [-12.01, -4.6, 11.32], [-2.69, 5.14, 11.52], [-13.04, -3.45, 11.75], [-11.03, -0.51, 11.74], [-3.77, 1.92, 12.58], [-11.08, -0.19, 13.32], [-3.74, 2.18, 14.17], [-12.95, -1.73, 14.32], [-2.78, 3.44, 14.49], [-12.01, -0.44, 14.61], [-12.53, -4.32, 14.72], [-3.2, 0.85, 14.9], [-13.49, -3.06, 15.05], [-11.08, -0.68, 15.9], [-13.51, -2.8, 16.64], [-11.05, -0.42, 17.5], [-3.2, 2.51, 17.64], [-0.35, 0.84, 17.82], [-2.26, 3.8, 17.93], [-12.53, -0.09, 18.05], [-10.51, -1.76, 18.22], [-3.74, 1.18, 18.37], [-1.33, 3.55, 19.22], [-3.77, 1.44, 19.96], [-13.49, -3.02, 20.82], [-10.56, -0.08, 20.89], [-12.53, -1.75, 21.12], [-11.95, -5.6, 21.31], [-2.76, 4.14, 21.42], [-12.92, -4.34, 21.54], [-11.05, -1.42, 21.63], [-3.59, 1.12, 22.49], [-11.01, -1.17, 23.22], [-3.65, 1.37, 24.07], [-12.76, -2.67, 24.5], [-2.64, 2.58, 24.5], [-11.77, -1.36, 24.63], [-12.44, -5.28, 24.83], [-12.76, -0.07, 24.84], [-1.19, 2.85, 25.18], [-10.7, -1.5, 25.79], [-8.64, -1.36, 6.89], [-10.82, 0.56, 8.86], [-10.38, -3.37, 7.68], [-9.86, 1.62, 8.15], [-9.45, -2.02, 8.0], [-12.32, 0.99, 8.7], [-5.67, -0.98, 8.79], [-10.88, -4.57, 8.57], [-8.6, -2.53, 9.36], [-11.08, -4.13, 10.13], [-8.59, -2.14, 10.89], [-10.47, 0.84, 10.8], [-7.6, -0.87, 11.17], [-9.58, 2.24, 11.32], [-10.01, -1.7, 11.52], [-8.17, -3.45, 11.75], [-6.15, -0.51, 11.74], [-11.08, -4.92, 12.58], [-6.2, -0.19, 13.32], [-11.05, -4.66, 14.17], [-8.07, -1.73, 14.32], [-10.09, -3.4, 14.49], [-7.14, -0.44, 14.61], [-10.09, 2.52, 14.72], [-12.95, 0.85, 14.9], [-8.62, -3.06, 15.05], [-6.2, -0.68, 15.9], [-8.64, -2.8, 16.64], [-6.18, -0.42, 17.5], [-10.51, -4.33, 17.64], [-10.09, 0.84, 17.82], [-9.57, -3.04, 17.93], [-7.66, -0.09, 18.05], [-5.64, -1.76, 18.22], [-11.05, -5.66, 18.37], [-8.64, -3.29, 19.22], [-11.08, -5.4, 19.96], [-8.59, -3.02, 20.81], [-5.6, -0.07, 21.19], [-7.62, -1.76, 21.13], [-9.59, 1.18, 21.22], [-10.07, -2.68, 21.33], [-8.04, -4.34, 21.55], [-6.17, -1.45, 21.78], [-10.98, -5.68, 22.61], [-6.32, -1.37, 23.39], [-10.95, -5.57, 24.22], [-7.91, -2.71, 25.05], [-10.04, -4.3, 24.72], [-7.06, -1.34, 24.81], [-10.11, 1.52, 24.5], [-8.09, -0.11, 24.88], [-8.52, -4.16, 25.2], [-5.96, -1.11, 25.97], [-3.54, 1.85, 50.54], [-3.76, -0.51, 49.66], [-1.27, 3.13, 49.62], [-5.87, -1.28, 50.71], [-4.48, 5.31, 48.17], [-14.12, -1.01, 48.34], [-4.61, 2.53, 48.06], [-7.17, 1.56, 47.84], [-5.91, -1.72, 45.99], [-13.08, -4.24, 45.77], [-3.28, -0.85, 45.78], [-3.33, 1.91, 45.64], [-6.98, 1.91, 43.67], [-4.55, 2.58, 43.51], [-14.28, -0.85, 43.52], [-4.71, 5.09, 43.36], [-3.49, 1.67, 41.39], [-3.34, -0.84, 41.23], [-13.06, -4.27, 41.23], [-5.76, -1.51, 41.08], [-4.54, 5.33, 39.11], [-14.3, -0.84, 38.95], [-4.53, 2.57, 38.96], [-7.14, 1.67, 38.79], [-5.92, -1.75, 36.83], [-13.09, -4.26, 36.67], [-3.31, -0.85, 36.67], [-3.33, 1.91, 36.52], [-6.98, 1.91, 34.55], [-4.55, 2.58, 34.39], [-14.28, -0.85, 34.39], [-4.71, 5.09, 34.23], [-3.38, 1.6, 32.42], [-3.46, -0.9, 32.17], [-13.0, -4.27, 32.08], [-5.86, -1.52, 31.9], [-4.49, 5.21, 30.24], [-14.31, -0.77, 30.02], [-4.39, 2.46, 30.03], [-7.04, 1.68, 29.63], [-5.67, -2.0, 27.72], [-1.35, 2.87, 27.53], [-2.98, -1.01, 27.7], [-3.58, 1.7, 27.53], [-10.85, 1.85, 50.54], [-11.07, -0.51, 49.66], [-8.59, 3.13, 49.62], [-13.18, -1.28, 50.71], [-9.36, -1.53, 48.17], [-6.81, -1.01, 48.34], [-9.49, -4.31, 48.06], [-12.05, -5.28, 47.84], [-13.22, -1.72, 45.99], [-8.21, 2.6, 45.77], [-10.59, -0.85, 45.78], [-10.64, 1.91, 45.64], [-11.85, -4.93, 43.67], [-9.43, -4.26, 43.51], [-6.97, -0.85, 43.52], [-9.58, -1.75, 43.36], [-10.8, 1.67, 41.39], [-10.65, -0.84, 41.23], [-8.19, 2.57, 41.23], [-13.07, -1.51, 41.08], [-9.42, -1.51, 39.11], [-6.99, -0.84, 38.95], [-9.41, -4.27, 38.96], [-12.02, -5.17, 38.79], [-13.23, -1.75, 36.83], [-8.21, 2.58, 36.67], [-10.62, -0.85, 36.67], [-10.64, 1.91, 36.52], [-11.85, -4.93, 34.55], [-9.43, -4.26, 34.39], [-6.97, -0.85, 34.39], [-9.58, -1.75, 34.23], [-10.84, 1.71, 32.21], [-10.55, -0.8, 32.06], [-8.19, 2.54, 32.06], [-12.98, -1.5, 32.02], [-9.41, -1.43, 29.86], [-6.93, -0.88, 29.63], [-9.54, -4.17, 29.8], [-12.14, -5.11, 29.54], [-13.67, -1.5, 27.71], [-6.67, 2.8, 27.25], [-11.07, -0.8, 27.66], [-10.38, 1.93, 27.62]], "relaxed_positions_A": [[-3.77, -1.36, 6.89], [-5.94, 0.56, 8.86], [-7.94, 3.47, 7.68], [-4.99, 1.62, 8.15], [-4.58, -2.02, 8.0], [-7.45, 0.99, 8.7], [-3.23, 5.86, 8.79], [-8.44, 2.27, 8.57], [-6.17, 4.31, 9.36], [-8.65, 2.71, 10.13], [-6.15, 4.7, 10.89], [-5.6, 0.84, 10.8], [-2.73, -0.87, 11.17], [-4.7, 2.24, 11.32], [-5.13, -1.7, 11.52], [-5.73, 3.39, 11.75], [-1.28, -0.51, 11.74], [-8.64, 1.92, 12.58], [-1.33, -0.19, 13.32], [-8.62, 2.18, 14.17], [-3.2, -1.73, 14.32], [-7.66, 3.44, 14.49], [-2.26, -0.44, 14.61], [-5.22, 2.52, 14.72], [-8.07, 0.85, 14.9], [-6.18, 3.78, 15.05], [-1.33, -0.68, 15.9], [-6.2, 4.04, 16.64], [-1.31, -0.42, 17.5], [-8.07, 2.51, 17.64], [-5.22, 0.84, 17.82], [-7.14, 3.8, 17.93], [-2.78, -0.09, 18.05], [-3.2, 5.08, 18.22], [-8.62, 1.18, 18.37], [-6.2, 3.55, 19.22], [-8.64, 1.44, 19.96], [-6.15, 3.85, 20.83], [-0.66, -0.11, 21.18], [-5.17, 5.1, 21.16], [-4.65, 1.23, 21.29], [-5.18, -2.67, 21.38], [-5.61, 2.51, 21.53], [-3.72, 5.39, 21.83], [-8.63, 0.8, 22.46], [-3.78, 5.53, 23.44], [-8.6, 1.16, 24.03], [-5.87, 4.22, 24.31], [-7.68, 2.44, 24.28], [-4.84, 5.42, 24.68], [-5.17, 1.7, 24.49], [-3.22, -0.02, 24.78], [-6.26, 2.8, 25.05], [-4.24, 5.18, 26.15], [-13.51, -1.36, 6.89], [-1.07, 0.56, 8.86], [-3.07, 3.47, 7.68], [-12.3, -5.22, 8.15], [-2.14, 4.82, 8.0], [-2.57, 0.99, 8.7], [-10.54, -0.98, 8.79], [-3.56, 2.27, 8.57], [-13.48, -2.53, 9.36], [-3.77, 2.71, 10.13], [-13.46, -2.14, 10.89], [-0.72, 0.84, 10.8], [-12.47, -0.87, 11.17], [-12.01, -4.6, 11.32], [-2.69, 5.14, 11.52], [-13.04, -3.45, 11.75], [-11.03, -0.51, 11.74], [-3.77, 1.92, 12.58], [-11.08, -0.19, 13.32], [-3.74, 2.18, 14.17], [-12.95, -1.73, 14.32], [-2.78, 3.44, 14.49], [-12.01, -0.44, 14.61], [-12.53, -4.32, 14.72], [-3.2, 0.85, 14.9], [-13.49, -3.06, 15.05], [-11.08, -0.68, 15.9], [-13.51, -2.8, 16.64], [-11.05, -0.42, 17.5], [-3.2, 2.51, 17.64], [-0.35, 0.84, 17.82], [-2.26, 3.8, 17.93], [-12.53, -0.09, 18.05], [-10.51, -1.76, 18.22], [-3.74, 1.18, 18.37], [-1.33, 3.55, 19.22], [-3.77, 1.44, 19.96], [-13.49, -3.03, 20.83], [-10.56, -0.09, 20.88], [-12.53, -1.76, 21.12], [-11.95, -5.61, 21.32], [-2.77, 4.14, 21.41], [-12.93, -4.35, 21.54], [-11.04, -1.43, 21.65], [-3.58, 1.1, 22.48], [-11.0, -1.19, 23.23], [-3.66, 1.35, 24.08], [-12.75, -2.69, 24.47], [-2.64, 2.56, 24.49], [-11.77, -1.39, 24.63], [-12.43, -5.31, 24.82], [-12.75, -0.09, 24.83], [-1.19, 2.83, 25.17], [-10.72, -1.53, 25.82], [-8.64, -1.36, 6.89], [-10.82, 0.56, 8.86], [-10.38, -3.37, 7.68], [-9.86, 1.62, 8.15], [-9.45, -2.02, 8.0], [-12.32, 0.99, 8.7], [-5.67, -0.98, 8.79], [-10.88, -4.57, 8.57], [-8.6, -2.53, 9.36], [-11.08, -4.13, 10.13], [-8.59, -2.14, 10.89], [-10.47, 0.84, 10.8], [-7.6, -0.87, 11.17], [-9.58, 2.24, 11.32], [-10.01, -1.7, 11.52], [-8.17, -3.45, 11.75], [-6.15, -0.51, 11.74], [-11.08, -4.92, 12.58], [-6.2, -0.19, 13.32], [-11.05, -4.66, 14.17], [-8.07, -1.73, 14.32], [-10.09, -3.4, 14.49], [-7.14, -0.44, 14.61], [-10.09, 2.52, 14.72], [-12.95, 0.85, 14.9], [-8.62, -3.06, 15.05], [-6.2, -0.68, 15.9], [-8.64, -2.8, 16.64], [-6.18, -0.42, 17.5], [-10.51, -4.33, 17.64], [-10.09, 0.84, 17.82], [-9.57, -3.04, 17.93], [-7.66, -0.09, 18.05], [-5.64, -1.76, 18.22], [-11.05, -5.66, 18.37], [-8.64, -3.29, 19.22], [-11.08, -5.4, 19.96], [-8.59, -3.02, 20.82], [-5.6, -0.08, 21.17], [-7.62, -1.77, 21.13], [-9.6, 1.16, 21.23], [-10.08, -2.69, 21.32], [-8.04, -4.36, 21.55], [-6.17, -1.45, 21.79], [-10.97, -5.7, 22.61], [-6.31, -1.36, 23.39], [-10.95, -5.59, 24.22], [-7.91, -2.71, 25.02], [-10.04, -4.31, 24.71], [-7.06, -1.34, 24.82], [-10.12, 1.52, 24.47], [-8.11, -0.12, 24.86], [-8.52, -4.17, 25.21], [-5.99, -1.11, 26.0], [-3.53, 1.88, 50.54], [-3.75, -0.48, 49.66], [-1.26, 3.17, 49.62], [-5.86, -1.25, 50.72], [-4.47, 5.34, 48.17], [-14.11, -0.98, 48.34], [-4.6, 2.56, 48.06], [-7.16, 1.59, 47.85], [-5.9, -1.68, 46.0], [-13.07, -4.21, 45.78], [-3.27, -0.82, 45.78], [-3.32, 1.94, 45.64], [-6.97, 1.94, 43.68], [-4.54, 2.61, 43.52], [-14.27, -0.82, 43.52], [-4.7, 5.12, 43.36], [-3.48, 1.7, 41.39], [-3.33, -0.81, 41.24], [-13.05, -4.24, 41.24], [-5.75, -1.48, 41.08], [-4.53, 5.36, 39.11], [-14.29, -0.81, 38.96], [-4.52, 2.6, 38.96], [-7.13, 1.7, 38.8], [-5.91, -1.72, 36.83], [-13.08, -4.23, 36.67], [-3.3, -0.82, 36.68], [-3.32, 1.94, 36.52], [-6.97, 1.94, 34.55], [-4.54, 2.61, 34.39], [-14.27, -0.82, 34.4], [-4.7, 5.12, 34.24], [-3.37, 1.62, 32.42], [-3.46, -0.88, 32.18], [-12.99, -4.24, 32.08], [-5.87, -1.47, 31.89], [-4.5, 5.23, 30.23], [-14.32, -0.76, 30.04], [-4.37, 2.47, 30.01], [-7.03, 1.74, 29.61], [-5.69, -1.96, 27.77], [-1.26, 2.9, 27.53], [-3.0, -1.0, 27.69], [-3.51, 1.74, 27.49], [-10.84, 1.88, 50.54], [-11.06, -0.48, 49.66], [-8.58, 3.17, 49.62], [-13.17, -1.25, 50.72], [-9.35, -1.5, 48.17], [-6.8, -0.98, 48.34], [-9.48, -4.28, 48.06], [-12.04, -5.25, 47.85], [-13.21, -1.68, 46.0], [-8.2, 2.63, 45.78], [-10.58, -0.82, 45.78], [-10.63, 1.94, 45.64], [-11.84, -4.9, 43.68], [-9.42, -4.23, 43.52], [-6.96, -0.82, 43.52], [-9.57, -1.72, 43.36], [-10.79, 1.7, 41.39], [-10.64, -0.81, 41.24], [-8.18, 2.6, 41.24], [-13.06, -1.48, 41.08], [-9.41, -1.48, 39.11], [-6.98, -0.81, 38.96], [-9.4, -4.24, 38.96], [-12.01, -5.14, 38.8], [-13.22, -1.72, 36.83], [-8.2, 2.61, 36.67], [-10.61, -0.82, 36.68], [-10.63, 1.94, 36.52], [-11.84, -4.9, 34.55], [-9.42, -4.23, 34.39], [-6.96, -0.82, 34.4], [-9.57, -1.72, 34.24], [-10.81, 1.75, 32.22], [-10.54, -0.76, 32.08], [-8.17, 2.6, 32.07], [-12.97, -1.47, 32.02], [-9.41, -1.38, 29.88], [-6.92, -0.8, 29.63], [-9.52, -4.13, 29.82], [-12.11, -5.09, 29.53], [-13.71, -1.47, 27.7], [-6.67, 2.85, 27.27], [-11.1, -0.8, 27.68], [-10.38, 1.93, 27.6]], "largest_force_eV_per_A": 0.038}, "notes_on_the_results": {"warnings": ["The slab of SiO₂ carries a field, by which its levels are put 1.09 eV higher at the interface than in its middle. The values are less sure for that.", "Alone, the slab of SiO₂ has states deep in its gap, as a face that isn't fully reconstructed does. Its bare levels, the dipole and the work may therefore be far from a real surface's, and so may the line-up where the crystals hardly bond.", "The joined cell has rearranged, moving an atom of Cu in CuInTe₂ by 1.6 Å, and another search could end elsewhere.", "Alone, the slab of SiO₂ has rearranged, moving an atom of O by 1.9 Å. Its bare levels are that slab's, and the work is measured against it."]}, "run_times": ["structure search with the learned potential PET-MAD and D3 (250 atoms): 917 s on 16 vCPUs (AMD EPYC).", "r²SCAN+rVV10 potentials and edges of a bulk crystal in our DFT code, 2 runs (8 to 9 atoms): 7 to 8 s each on 16 vCPUs (AMD EPYC).", "HSE06 band edges of a bulk crystal in our DFT code, 2 runs (8 to 9 atoms): 14 to 16 s each on 16 vCPUs (AMD EPYC).", "r²SCAN+rVV10 relaxation of a slab in our DFT code, 3 runs (88 to 250 atoms): 102 to 1,098 s each on 16 vCPUs (AMD EPYC).", "r²SCAN+rVV10 single point of a slab in our DFT code, 3 runs (88 to 250 atoms): 93 to 1,133 s each on 16 vCPUs (AMD EPYC)."]}